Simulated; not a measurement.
{"property": "ideal tensile strength", "host": "Be", "host_structure": "hcp", "load": "tension along [2 -1 -1 0]", "series": ["Ideal strengths of hcp Be", "The ideal strength of hcp crystals in tension along [2 -1 -1 0]"], "definition": "The crystal is stretched along [2 -1 -1 0], which is z, with its atoms and the other five stresses relaxed. The x axis is along [0 0 0 1]. The ideal strength is the first peak of the true stress against the engineering strain, along a path that keeps the cell's periodicity and the symmetry that the load leaves. It is an upper bound for a crystal with no defects, and real ones usually fail far below it.", "method": "r²SCAN, PBEsol and RPBE each relaxed the crystal and followed its own path, in VASP 6.6.1 (a patched build), in a cell of 2 atoms with 59,049 k-points and Methfessel–Paxton smearing of 0.4 eV. All values are from plane waves to 600 eV and the PAW dataset Be. Stresses were corrected for the basis's Pulay stress. An optimiser of ours relaxed whatever the load's symmetry leaves free, until what was left should change the stress by about 1% or 0.02 GPa, though a point, even the peak, can be some 6% high where the crystal is about to give way. The highest point was then nudged, within that symmetry, and relaxed again more tightly. A fall of under 2% or 0.12 GPa isn't counted as a peak. The peak is the highest calculated point, so its strain can be off by half a step, and its stress can be about 2% low. The runs had no spin. r²SCAN's path was tested near its highest stress, and further back if it was unstable there. The test took the phonons by finite displacements (Phonopy), at the 16 wavevectors of a supercell of 32 atoms with 729 k-points, and long waves in every direction from the elastic constants under that stress. It misses instabilities at other wavevectors, and any that has healed by that strain. Wavevectors are in the conventional cell's reciprocal vectors. There is no spin–orbit coupling, zero-point motion or temperature.", "known_errors": "On the cases calculated so far, the main method missed its check against published measurements, most of them taken from abstracts or at second hand: the limit in tension should be at least the strength of the best whiskers, nanowires and sheets, and was 2.4 times that at the median of 31 axes. But it was over 10% below in 5, mostly fcc metals along [1 1 0], whose measurements are themselves doubtful. Over all, the order was right in 84% of the pairs whose measurements differ by over 30%. In a sample of cases, a finer k-mesh with less smearing moved most peaks by under 1%, but several metals' by up to 7%. Where a curve pauses, the mesh can also decide whether that pause counts as the first peak, and so change the value severalfold. Single points in a second code, our DFT code, on the same structures gave most peak stresses within 2%, and all over 1 GPa within 6%. A metal's first slope is less certain than its peak. ", "peak_stress_GPa": {"r2SCAN": 21.7, "PBEsol": 21.3, "RPBE": 20.7}, "agreement": "The methods span 1 GPa, or 5% of their mean size.", "strain_at_the_peak_percent": {"r2SCAN": 13.8, "PBEsol": 13.2, "RPBE": 13.7}, "how_the_path_ends": {"r2SCAN, PBEsol and RPBE": "The stress passes through a smooth peak."}, "earlier_instability": "In r²SCAN no tested phonon or long wave is clearly unstable at a strain of 12.5%, where the stress is 100% of its highest.", "peak_stress_over_modulus_under_this_load_r2SCAN": 0.067, "unstrained_crystal": {"space_group": "P6_3/mmc (194)", "conventional_cell_to_which_the_indices_refer": {"r2SCAN": {"a_ang": 2.263, "c_ang": 3.57, "gamma": 120.0}, "PBEsol": {"a_ang": 2.258, "c_ang": 3.56, "gamma": 120.0}, "RPBE": {"a_ang": 2.283, "c_ang": 3.594, "gamma": 120.0}}, "modulus_under_this_load_from_the_elastic_constants_r2SCAN_GPa": 323, "the_same_from_a_parabola_through_the_path's_first_three_points_r2SCAN_GPa": 322, "structure_r2SCAN": {"cell_ang": [[0.0, 0.0, 2.263], [0.0, -1.96, -1.132], [3.57, 0.0, 0.0]], "atoms_ang": ["Be 0.892 -1.307 0.000", "Be 2.677 -0.653 1.132"]}}, "path_r2SCAN": {"columns": ["strain_percent", "stress_GPa", "energy_meV_per_atom", "volume_change_percent", "strain_along_x_percent", "strain_along_y_percent", "the_Be–Be_bond_that_stretches_most_ang"], "rows": ["0.0 | -0.02 | 0.0 | 0.0 | 0.0 | 0.0 | 2.263", "1.0 | 3.07 | 0.8 | 0.9 | 0.0 | -0.1 | 2.286", "2.5 | 7.19 | 4.6 | 2.1 | -0.1 | -0.3 | 2.32", "5.0 | 12.8 | 17.1 | 4.1 | -0.2 | -0.7 | 2.376", "7.5 | 17.2 | 35.5 | 5.8 | -0.4 | -1.2 | 2.433", "10.0 | 20.2 | 58.2 | 7.1 | -0.7 | -2.0 | 2.489", "12.5 | 21.6 | 83.2 | 7.8 | -1.1 | -3.1 | 2.546", "13.8 | 21.7 | 96.0 | 7.8 | -1.4 | -3.8 | 2.574", "14.4 | 21.5 | 102.3 | 7.7 | -1.6 | -4.3 | 2.588"]}, "tests_of_stability_r2SCAN": {"columns": ["strain_percent", "lowest_phonon", "stiffness_of_the_softest_long_wave_GPa"], "rows": ["12.5 | 5.75 THz at q = (0.25, 0.125, 0) | 16.8"]}, "path_PBEsol_strain_percent_and_stress_GPa": "0.0 0.01; 1.0 2.99; 2.5 6.97; 5.0 12.5; 7.5 16.6; 10.0 19.6; 12.5 21.1; 13.2 21.3; 15.0 20.8", "path_RPBE_strain_percent_and_stress_GPa": "0.0 -0.03; 1.0 2.81; 2.5 6.61; 5.0 11.8; 7.5 15.8; 10.0 18.7; 12.5 20.6; 13.7 20.7; 15.0 20.5; 17.5 2.07", "at_the_highest_stress_r2SCAN": {"space_group": "Cmcm (63)", "stresses_xx_yy_zz_yz_xz_xy_GPa_tension_positive": [-0.01, -0.01, 21.7, 0.0, 0.0, 0.0], "bonds_in_the_cell_with_their_lengths_unstrained_and_here_ang": ["2 Be–Be: 2.26 to 2.57", "2 Be–Be: 2.21 to 2.26", "4 Be–Be: 2.21 to 2.23", "4 Be–Be: 2.26 to 2.28"], "structure": {"cell_ang": [[0.0, 0.0, 2.574], [0.0, -1.885, -1.287], [3.519, 0.0, 0.0]], "atoms_ang": ["Be 0.880 -1.173 0.000", "Be 2.639 -0.712 1.287"]}}, "run_times": ["r²SCAN relaxation of the crystal, in VASP (2 atoms): 192 s on 16 vCPUs (AMD EPYC).", "r²SCAN relaxations along the path, in VASP, 2 runs (2 atoms): 1,400 to 1,644 s each on 16 vCPUs (AMD EPYC).", "r²SCAN phonons and stiffness of the unstrained crystal, in VASP (36 atoms): 1,827 s on 32 vCPUs (AMD EPYC).", "r²SCAN phonons and stiffness of the strained crystal, in VASP (32 atoms): 1,597 s on 32 vCPUs (AMD EPYC).", "PBEsol relaxation of the crystal, in VASP (2 atoms): 51 s on 16 vCPUs (Intel Xeon).", "PBEsol relaxations along the path, in VASP (2 atoms): 793 s on 16 vCPUs (AMD EPYC).", "RPBE relaxation of the crystal, in VASP (2 atoms): 50 s on 16 vCPUs (AMD EPYC).", "RPBE relaxations along the path, in VASP (2 atoms): 1,061 s on 16 vCPUs (AMD EPYC)."]}